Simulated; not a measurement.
{"material": "R-3m SrCN₂(01-12) on P6₃/mmc LiO(11-20)", "family": "junctions of semiconductors and insulators", "design": {"substrate": "LiO", "film": "SrCN2", "fit": 1}, "method": "One abrupt interface between two stoichiometric slabs in vacuum, at 0 K, with the film strained to the substrate. Indices are on the axes of each space group's standard setting. Each crystal was relaxed beforehand in r²SCAN+rVV10 in VASP. The learned potential PET-MAD ranked its faces and endings, and with D3 chose the arrangement, and but for magnetic metals and some other magnets set the film's thinning and inner displacements and each slab's far face, which DFT holds as they are. r²SCAN+rVV10 in our DFT code (PAW, 480 eV, dipole correction) relaxed up to 6 Å on each side of the interface, and the same atoms of each slab alone, for up to three pairs of endings. The values are those of the pair with the highest work of separation less the cost of its two cuts, which is the potential's less what the bare slabs gain in DFT. Band edges are those of the unstrained bulk crystals in HSE06, plus any spin–orbit shift from r²SCAN in VASP, lined up by the atoms' potentials in each slab's middle, and followed to the interface along any field there.", "check_against_measurements": {"summary": "The valence offsets were compared with published measurements on 103 pairs, whatever face was measured, and the conduction offsets on 40, many of them derived from measured gaps. They were 0.91 and 0.93 eV off (root mean square). Half of the valence offsets were within 0.38 eV, but 19 missed by over 1 eV, and the worst by 3.9 eV. Sorted afterwards, those with a face that is said to be made neutral by a partly filled plane, or with a warning of a field, did no better than predicting no change, and those with a gap of over 6 eV were about 1.2 eV off. The work and the dipole are unchecked. About a fifth of the library was added after this comparison: most of its magnets, ordered alloys and semimetals, every crystal of over 24 atoms, and those with Pr, Nd or a noble gas.", "properties": {"valence offset": {"bar": "missed, with a mean error in a change of 0.92 eV, against a bar of 0.35 and 1.76 for predicting no change", "least_change_taken_as_resolved": "0.95 eV"}, "conduction offset": {"bar": "missed, with a mean error in a change of 0.70 eV, against a bar of 0.35 and 1.42 for predicting no change", "least_change_taken_as_resolved": "0.95 eV"}}}, "known_limit": "Our DFT code often warns that a k-mesh, which is shifted off Γ, lacks the crystal's symmetry. For 107 bulk crystals with that warning, the HSE06 gaps were within 0.1 eV of VASP's. Its effect on the slabs is untested.", "warnings": ["Nothing tests how far the two crystals would react in time, or whether this interface could be grown. Other faces, endings or oxygen contents can give very different values."], "caution": "Some of these results are doubtful; see the notes after them.", "substrate": {"formula": "LiO", "space_group": "P6_3/mmc", "lattice_lengths_A": [3.1, 3.1, 7.562], "face": "(11-20)", "cells_in_the_ending": 1, "outer_planes_before_relaxing": "Li₄O₄, Li₄O₄ at 1.6 Å", "on_the_relaxed_bare_face": "each element's outermost atom lies at a depth of 0.0 Å for Li and 0.1 Å for O", "hse06_gap_eV": 4.36, "r2scan_rvv10_gap_without_spin_orbit_coupling_eV": 2.72, "spin_orbit_coupling_included": false, "bare_ionisation_energy_eV": 6.1, "bare_electron_affinity_eV": 1.73}, "film": {"formula": "SrCN2", "space_group": "R-3m", "lattice_lengths_A": [3.952, 3.952, 15.122], "face": "(01-12)", "cells_in_the_ending": 1, "outer_planes_before_relaxing": "N, SrC at 0.5 Å, N at 1.0 Å", "on_the_relaxed_bare_face": "each element's outermost atom lies at a depth of 0.0 Å for N, 0.6 Å for C and 0.6 Å for Sr", "note": "The lattice lengths are the unstrained crystal's, and the bare levels the strained film's.", "hse06_gap_eV": 4.41, "r2scan_rvv10_gap_without_spin_orbit_coupling_eV": 3.46, "spin_orbit_coupling_included": true, "bare_ionisation_energy_eV": 5.38, "bare_electron_affinity_eV": 0.97}, "fit": "2 cells of SrCN₂(01-12) on 1 of LiO(11-20), with [01-1-1] along [1-100], in 40.6 Å² and 136 atoms; the film is strained by −2.9% and −4.3% in the plane and +4.4% along its normal", "values": {"valence_offset_eV": 1.06, "conduction_offset_eV": 1.1, "work_of_separation_J_per_m2": 1.39, "shortest_distance_across_A": 1.9, "interface_dipole_eV": 0.34, "alignment": "staggered (type II), with the lower conduction edge in LiO and the higher valence edge in SrCN₂"}, "standard_errors": {}, "definitions": {"valence_offset_eV": "The film's valence edge less the substrate's.", "conduction_offset_eV": "The film's conduction edge less the substrate's.", "work_of_separation_J_per_m2": "The energy to part the interface into two relaxed slabs, with the film still strained.", "shortest_distance_across_A": "The shortest distance between an atom of the substrate and one of the film.", "interface_dipole_eV": "How far joining raises the film's levels against the substrate's, from where a common vacuum level puts them."}, "search": ["the learned potential PET-MAD, with D3's dispersion, relaxed 32 placings, and has a work of separation of 1.54 J/m² for this one", "LiO ends, before relaxing and in one cell of its face, in Li₄O₄, Li₄O₄ at 1.6 Å", "SrCN₂ ends, before relaxing and in one cell of its face, in N, SrC at 0.5 Å, N at 1.0 Å"], "other_endings": [], "bonding": "shortest distance across 1.90 Å (N–Li, the film's atom first); contacts within 1.17 times their covalent radii and 0.7 Å of both atoms' shortest: N–Li 4.9 per nm² at 1.90–1.91 Å, Sr–O 9.8 per nm² at 2.67–2.73 Å", "structure": {"cell_A": [[5.37, 0.0, 0.0], [0.0, 7.562, 0.0], [0.0, 0.0, 48.0]], "symbols": "Li Li Li Li O O O O Li Li Li Li O O O O Li Li Li Li O O O O Li Li Li Li O O O O Li Li Li Li O O O O Li Li Li Li O O O O Li Li Li Li O O O O Li Li Li Li O O O O Li Li Li Li O O O O Li Li Li Li O O O O Li Li Li Li O O O O N Sr C N N Sr C N N Sr C N N Sr C N N Sr C N N Sr C N N Sr C N N Sr C N N Sr C N N Sr C N N Sr C N N Sr C N", "substrate_atoms": 88, "positions_from_the_learned_potential_A": [[5.37, 0.0, 7.0], [0.0, 3.78, 7.01], [3.24, 1.89, 6.8], [2.14, 5.67, 6.8], [3.8, 4.91, 6.84], [1.58, 2.65, 6.84], [1.58, 1.13, 6.85], [3.8, 6.43, 6.84], [2.68, 0.0, 8.31], [2.69, 3.78, 8.31], [0.82, 1.89, 8.39], [4.56, 5.67, 8.38], [1.01, 4.91, 8.28], [4.37, 2.65, 8.28], [4.36, 1.13, 8.28], [1.01, 6.43, 8.28], [5.37, 0.0, 9.95], [5.37, 3.78, 9.95], [3.54, 1.89, 9.88], [1.83, 5.67, 9.88], [3.62, 4.91, 9.9], [1.76, 2.66, 9.9], [1.76, 1.13, 9.9], [3.62, 6.44, 9.9], [2.69, 0.0, 11.43], [2.69, 3.78, 11.43], [0.9, 1.89, 11.43], [4.48, 5.67, 11.43], [0.9, 4.9, 11.43], [4.48, 2.66, 11.43], [4.48, 1.12, 11.43], [0.9, 6.44, 11.43], [5.37, 0.0, 12.98], [5.37, 3.78, 12.98], [3.58, 1.89, 12.98], [1.79, 5.67, 12.98], [3.58, 4.9, 12.98], [1.79, 2.66, 12.98], [1.79, 1.12, 12.98], [3.58, 6.44, 12.98], [2.69, 0.0, 14.53], [2.69, 3.78, 14.53], [0.9, 1.89, 14.53], [4.48, 5.67, 14.53], [0.9, 4.9, 14.53], [4.48, 2.66, 14.53], [4.48, 1.12, 14.53], [0.9, 6.44, 14.53], [5.37, 0.0, 16.08], [5.37, 3.78, 16.08], [3.58, 1.89, 16.08], [1.79, 5.67, 16.08], [3.58, 4.9, 16.08], [1.79, 2.66, 16.08], [1.79, 1.12, 16.08], [3.58, 6.44, 16.08], [2.69, 0.0, 17.63], [2.69, 3.78, 17.63], [0.9, 1.89, 17.63], [4.48, 5.67, 17.63], [0.9, 4.9, 17.63], [4.48, 2.66, 17.63], [4.48, 1.12, 17.63], [0.9, 6.44, 17.63], [5.36, 0.0, 19.16], [5.37, 3.78, 19.16], [3.57, 1.89, 19.16], [1.8, 5.67, 19.16], [3.59, 4.91, 19.18], [1.79, 2.66, 19.17], [1.79, 1.12, 19.17], [3.58, 6.44, 19.18], [2.67, 0.01, 20.71], [2.68, 3.78, 20.71], [0.88, 1.89, 20.73], [4.48, 5.67, 20.74], [0.91, 4.91, 20.71], [4.46, 2.65, 20.71], [4.46, 1.13, 20.71], [0.9, 6.43, 20.72], [5.36, 0.02, 22.21], [0.01, 3.78, 22.21], [3.45, 1.89, 22.14], [1.9, 5.67, 22.16], [3.63, 4.91, 22.29], [1.74, 2.65, 22.27], [1.74, 1.13, 22.26], [3.63, 6.43, 22.29], [4.69, 0.08, 41.2], [0.86, 5.76, 40.62], [3.61, 3.87, 40.65], [2.51, 3.87, 40.08], [0.52, 5.76, 38.09], [2.17, 3.87, 37.48], [4.85, 5.76, 37.44], [3.81, 5.76, 36.79], [1.75, 0.14, 34.89], [3.41, 5.71, 34.22], [0.73, 3.82, 34.22], [5.08, 3.73, 33.54], [3.12, 5.81, 31.64], [4.78, 3.82, 30.96], [2.1, 5.71, 30.96], [1.08, 5.62, 30.29], [4.39, 0.05, 28.39], [0.55, 5.67, 27.69], [3.34, 3.81, 27.77], [2.3, 3.87, 27.13], [1.03, 5.65, 23.85], [2.71, 3.78, 24.53], [0.03, 5.66, 24.58], [4.45, 5.67, 25.34], [4.69, 3.86, 41.2], [0.86, 1.97, 40.62], [3.61, 0.08, 40.65], [2.51, 0.08, 40.08], [0.52, 1.98, 38.09], [2.17, 0.09, 37.48], [4.85, 1.98, 37.44], [3.81, 1.98, 36.79], [1.75, 3.92, 34.89], [3.41, 1.93, 34.22], [0.73, 0.04, 34.22], [5.08, 7.51, 33.54], [3.12, 2.03, 31.64], [4.78, 0.04, 30.96], [2.1, 1.93, 30.96], [1.08, 1.84, 30.29], [4.39, 3.72, 28.39], [0.76, 1.89, 27.74], [3.34, 7.53, 27.77], [2.3, 7.47, 27.13], [1.0, 1.89, 25.17], [2.7, 7.54, 24.53], [5.36, 1.88, 24.49], [4.32, 1.87, 23.82]], "relaxed_positions_A": [[5.37, 0.0, 7.0], [0.0, 3.78, 7.01], [3.24, 1.89, 6.8], [2.14, 5.67, 6.8], [3.8, 4.91, 6.84], [1.58, 2.65, 6.84], [1.58, 1.13, 6.85], [3.8, 6.43, 6.84], [2.68, 0.0, 8.31], [2.69, 3.78, 8.31], [0.82, 1.89, 8.39], [4.56, 5.67, 8.38], [1.01, 4.91, 8.28], [4.37, 2.65, 8.28], [4.36, 1.13, 8.28], [1.01, 6.43, 8.28], [5.37, 0.0, 9.95], [5.37, 3.78, 9.95], [3.54, 1.89, 9.88], [1.83, 5.67, 9.88], [3.62, 4.91, 9.9], [1.76, 2.66, 9.9], [1.76, 1.13, 9.9], [3.62, 6.44, 9.9], [2.69, 0.0, 11.43], [2.69, 3.78, 11.43], [0.9, 1.89, 11.43], [4.48, 5.67, 11.43], [0.9, 4.9, 11.43], [4.48, 2.66, 11.43], [4.48, 1.12, 11.43], [0.9, 6.44, 11.43], [5.37, 0.0, 12.98], [5.37, 3.78, 12.98], [3.58, 1.89, 12.98], [1.79, 5.67, 12.98], [3.58, 4.9, 12.98], [1.79, 2.66, 12.98], [1.79, 1.12, 12.98], [3.58, 6.44, 12.98], [2.69, 0.0, 14.53], [2.69, 3.78, 14.53], [0.9, 1.89, 14.53], [4.48, 5.67, 14.53], [0.9, 4.9, 14.53], [4.48, 2.66, 14.53], [4.48, 1.12, 14.53], [0.9, 6.44, 14.53], [5.37, 0.0, 16.08], [5.37, 3.78, 16.08], [3.58, 1.89, 16.08], [1.79, 5.67, 16.08], [3.58, 4.9, 16.08], [1.79, 2.66, 16.08], [1.79, 1.12, 16.08], [3.58, 6.44, 16.08], [2.69, 0.0, 17.63], [2.69, 3.78, 17.63], [0.9, 1.89, 17.63], [4.48, 5.67, 17.63], [0.9, 4.9, 17.63], [4.48, 2.66, 17.63], [4.48, 1.12, 17.63], [0.9, 6.44, 17.63], [5.37, -0.0, 19.18], [5.37, 3.78, 19.18], [3.57, 1.89, 19.17], [1.8, 5.67, 19.17], [3.59, 4.91, 19.19], [1.78, 2.65, 19.18], [1.78, 1.13, 19.18], [3.59, 6.44, 19.19], [2.68, 0.0, 20.73], [2.68, 3.78, 20.73], [0.89, 1.89, 20.74], [4.48, 5.67, 20.76], [0.91, 4.91, 20.73], [4.46, 2.65, 20.72], [4.46, 1.13, 20.72], [0.91, 6.44, 20.73], [5.37, 0.01, 22.23], [0.0, 3.77, 22.23], [3.46, 1.89, 22.16], [1.9, 5.67, 22.17], [3.62, 4.91, 22.31], [1.75, 2.65, 22.28], [1.75, 1.12, 22.28], [3.62, 6.43, 22.31], [4.7, 0.08, 41.23], [0.87, 5.76, 40.65], [3.62, 3.87, 40.67], [2.52, 3.87, 40.1], [0.53, 5.76, 38.12], [2.18, 3.87, 37.5], [4.86, 5.76, 37.47], [3.82, 5.76, 36.81], [1.76, 0.14, 34.92], [3.42, 5.72, 34.24], [0.74, 3.83, 34.24], [5.09, 3.73, 33.57], [3.13, 5.81, 31.66], [4.79, 3.83, 30.98], [2.11, 5.72, 30.99], [1.09, 5.62, 30.31], [4.39, 0.06, 28.42], [0.55, 5.67, 27.72], [3.34, 3.8, 27.8], [2.29, 3.87, 27.16], [1.02, 5.66, 23.87], [2.71, 3.79, 24.56], [0.04, 5.67, 24.62], [4.46, 5.67, 25.39], [4.7, 3.87, 41.23], [0.87, 1.98, 40.65], [3.62, 0.09, 40.67], [2.52, 0.09, 40.1], [0.53, 1.98, 38.12], [2.18, 0.09, 37.5], [4.86, 1.98, 37.47], [3.82, 1.98, 36.81], [1.76, 3.92, 34.92], [3.42, 1.93, 34.24], [0.74, 0.04, 34.24], [5.09, 7.51, 33.57], [3.13, 2.03, 31.66], [4.79, 0.04, 30.98], [2.11, 1.94, 30.99], [1.09, 1.84, 30.31], [4.39, 3.72, 28.43], [0.77, 1.89, 27.77], [3.34, 7.53, 27.8], [2.29, 7.46, 27.16], [1.01, 1.89, 25.21], [2.7, 7.54, 24.56], [5.37, 1.88, 24.52], [4.34, 1.88, 23.84]], "largest_force_eV_per_A": 0.064}, "notes_on_the_results": {"warnings": ["The joined cell has rearranged, moving an atom of N in SrCN₂ by 1.7 Å, and another search could end elsewhere."]}, "run_times": ["structure search with the learned potential PET-MAD and D3 (136 atoms): 330 s on 16 vCPUs (AMD EPYC).", "r²SCAN+rVV10 potentials and edges of a bulk crystal in our DFT code, 2 runs (4 to 8 atoms): 4 to 8 s each on 16 vCPUs (AMD EPYC).", "HSE06 band edges of a bulk crystal in our DFT code, 2 runs (4 to 8 atoms): 3 to 6 s each on 16 vCPUs (AMD EPYC).", "r²SCAN+rVV10 relaxation of a slab in our DFT code, 3 runs (48 to 136 atoms): 60 to 188 s each on 16 vCPUs (AMD EPYC, Intel Xeon).", "r²SCAN+rVV10 single point of a slab in our DFT code, 3 runs (48 to 136 atoms): 32 to 65 s each on 16 vCPUs (AMD EPYC, Intel Xeon)."]}